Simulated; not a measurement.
{"property": "segregation of a dopant, solute or vacancy to a planar fault", "host": "ZnO", "host_structure": "wurtzite", "fault": "I1 stacking fault on (0 0 0 1)", "guest": "In on a site of Zn, at a charge of +1", "series": ["Guests on sites of Zn at the I1 stacking fault on (0 0 0 1) in wurtzite ZnO"], "definition": "A segregation energy is that of the cell with the guest at a site, less that with it at the reference, 11.4 Å from the fault's middle. A negative one means that the fault binds the guest. The cell has a uniform background of opposite charge, and no free carriers. The record is for this charge alone, which needn't be the stable one. The fault is polar: in r²SCAN an electron's potential energy steps by −0.082 eV across it, as the height rises towards the cation face. So a positive guest lies 0.082 eV higher anywhere above the fault, until free carriers screen the step. Its energies are shifted to count from the crystal on the other side, with the repeated cell's own field taken out. Every method takes r²SCAN's step, so they agree more than they otherwise would.", "method": "r²SCAN, with plane waves and PAW, in a fixed periodic cell of 216 sites, in which the faults lie 23 Å apart and the guest 11.2 Å from its images. The learned potential PET-MAD, which knows no charge, relaxed 24 starts, with the guest or its neighbours pushed off each site. r²SCAN relaxed every atom, from each ideal site, shaken and without symmetry. The plane waves faded out smoothly about a cutoff of 540 eV, with Gaussian smearing of 0.01 eV, and energies are taken to zero width. The k-mesh was 2×2×1, shifted off Γ. The DFT code's search for lower electronic states ran on each final structure, and included magnetic ones. HSE06 and PBEsol repeated the main sites as single points on r²SCAN's structures, at 510 and 510 eV. The structures were scaled by 0.999 for PBEsol, which brings the pure host to that functional's own volume. There is no spin–orbit coupling, and no vibration or temperature. Neighbours are listed out to 2.40 Å, or to 1.22 times the nearest one's distance if that is more.", "known_errors": "No segregation energy has been checked against a measurement. Wider or longer cells moved ten guests' energies by 0.003 eV (3%) on average, and at most by 0.019. A search with about three times the starts, and harder shakes, changed one of 32 cases drawn at random by over 0.01 eV: an interstitial H, by 0.08. None of those guests had a lone pair.", "segregation_energy_on_the_site_nearest_the_fault's_middle_eV": {"r2SCAN": 0.014, "HSE06": 0.009, "PBEsol": 0.017}, "agreement": "A method is within 0.01 of zero, so the sign is unsure. They span 0.008, or 60% of their mean size.", "lowest_site_near_the_fault": {"height_ang": -3.6, "segregation_energy_eV": {"r2SCAN": 0.0, "HSE06": -0.006, "PBEsol": 0.004}}, "sites": [{"height_ang": -0.99, "segregation_energy_eV": {"r2SCAN": 0.014, "HSE06": 0.009, "PBEsol": 0.017}, "r2SCAN": {"without_the_guest": {"stacking": "cubic", "neighbours_ang": "3 O at 1.971, 1 O at 1.983", "bader_charge_e": 1.29}, "neighbours_ang": "3 O at 2.056, 1 O at 2.076", "move_off_the_site_ang": 0.05, "bader_charge_e": 1.83, "gap_on_a_mesh_that_misses_the_band_edges_eV": 1.64}}, {"height_ang": 1.62, "segregation_energy_eV": {"r2SCAN": 0.102, "HSE06": 0.098, "PBEsol": 0.099}, "r2SCAN": {"without_the_guest": {"stacking": "hexagonal", "neighbours_ang": "3 O at 1.971, 1 O at 1.978", "bader_charge_e": 1.28}, "neighbours_ang": "3 O at 2.058, 1 O at 2.065", "move_off_the_site_ang": 0.02, "bader_charge_e": 1.83, "gap_on_a_mesh_that_misses_the_band_edges_eV": 1.61}}, {"height_ang": -3.6, "segregation_energy_eV": {"r2SCAN": 0.0, "HSE06": -0.006, "PBEsol": 0.004}, "r2SCAN": {"without_the_guest": {"stacking": "hexagonal", "neighbours_ang": "3 O at 1.971, 1 O at 1.978", "bader_charge_e": 1.29}, "neighbours_ang": "3 O at 2.056, 1 O at 2.072", "move_off_the_site_ang": 0.05, "bader_charge_e": 1.84, "gap_on_a_mesh_that_misses_the_band_edges_eV": 1.67}}, {"height_ang": 4.23, "segregation_energy_eV": {"r2SCAN": 0.086}, "r2SCAN": {"without_the_guest": {"stacking": "hexagonal", "neighbours_ang": "3 O at 1.971, 1 O at 1.978", "bader_charge_e": 1.29}, "neighbours_ang": "3 O at 2.056, 1 O at 2.071", "move_off_the_site_ang": 0.05, "bader_charge_e": 1.84, "gap_on_a_mesh_that_misses_the_band_edges_eV": 1.62}}, {"height_ang": 9.44, "segregation_energy_eV": {"r2SCAN": 0.083}, "r2SCAN": {"without_the_guest": {"stacking": "hexagonal", "neighbours_ang": "3 O at 1.971, 1 O at 1.978", "bader_charge_e": 1.29}, "neighbours_ang": "3 O at 2.056, 1 O at 2.071", "move_off_the_site_ang": 0.05, "bader_charge_e": 1.84, "gap_on_a_mesh_that_misses_the_band_edges_eV": 1.66}}, {"height_ang": -11.42, "role": "the reference", "stands_at_eV": 0.0, "r2SCAN": {"without_the_guest": {"stacking": "hexagonal", "neighbours_ang": "3 O at 1.971, 1 O at 1.978", "bader_charge_e": 1.29}, "neighbours_ang": "3 O at 2.056, 1 O at 2.071", "move_off_the_site_ang": 0.05, "bader_charge_e": 1.84, "gap_on_a_mesh_that_misses_the_band_edges_eV": 1.68}}], "clean_fault_r2SCAN": {"energy_mJ_per_m2": 34.0, "expansion_along_the_normal_ang": 0.012, "volume_for_each_site_ang3": 11.82}, "perfect_crystal_r2SCAN": {"space_group": "P6_3mc (186)", "unstrained_cell_to_which_the_indices_refer": {"a_ang": 3.236, "b_ang": 3.236, "c_ang": 5.212, "alpha": 90.0, "beta": 90.0, "gamma": 120.0}, "bulk_modulus_at_fixed_shape_and_sites_GPa": 150, "unstrained_gap_eV": 1.26}, "structures_r2SCAN": {"about": "The atoms are those nearest the guest, in Å from it, with z along the fault's normal.", "cell_ang": [[9.707, -5.604, 0.0], [0.0, 11.208, 0.0], [-1.618, 0.934, 23.465]], "at_a_height_of_-0.99_ang": ["In 0.000 0.000 0.000", "O 1.698 -0.981 -0.620", "O 0.000 1.961 -0.621", "O -1.698 -0.980 -0.620", "O 0.000 0.000 2.076", "O -0.001 0.000 -3.116", "Zn 1.660 -0.959 -2.644", "Zn -1.661 -0.959 -2.644", "Zn -0.001 1.918 -2.644", "Zn 1.660 2.864 0.049", "Zn 3.311 0.005 0.049", "Zn -1.651 -2.870 0.050", "Zn 1.650 -2.870 0.050", "Zn -3.311 0.005 0.050", "Zn -1.661 2.864 0.049", "Zn -1.658 0.957 2.708", "Zn 0.000 -1.915 2.708", "Zn 1.658 0.957 2.708"], "at_the_reference": ["In 0.000 0.000 0.000", "O -1.697 -0.980 -0.623", "O 1.696 -0.980 -0.623", "O 0.000 1.959 -0.623", "O 0.000 0.000 2.071", "O -0.001 0.000 -3.121", "Zn -1.661 -0.959 -2.647", "Zn 1.660 -0.959 -2.647", "Zn 0.000 1.917 -2.646", "Zn 3.309 0.004 0.047", "Zn 1.658 2.864 0.047", "Zn -1.651 -2.868 0.047", "Zn 1.651 -2.868 0.047", "Zn -3.309 0.004 0.046", "Zn -1.658 2.864 0.046", "Zn -1.659 -0.958 2.703", "Zn 0.000 1.915 2.702", "Zn 1.658 -0.958 2.703"]}, "run_times": ["r²SCAN relaxation of the perfect crystal, in the DFT code (4 atoms): 13 s on 8 vCPUs (AMD EPYC).", "r²SCAN relaxation of a fault, with single points of it and of the perfect crystal, in the DFT code, 2 runs (18 to 38 atoms): 54 to 110 s each on 16 vCPUs (AMD EPYC).", "a search of a guest's sites and forms on the learned potential PET-MAD (216 atoms): 76 s on 16 vCPUs (Intel Xeon).", "r²SCAN runs of the wide cell without a guest, in the DFT code, 2 runs (216 atoms): 61 to 176 s each on 16 vCPUs (AMD EPYC, Intel Xeon).", "r²SCAN relaxation and single point of a guest at one site, in the DFT code, 6 runs (216 atoms): 380 to 1,364 s each on 16 vCPUs (AMD EPYC, Intel Xeon).", "HSE06 single points on r²SCAN's structures, in the DFT code (216 atoms): 93 s on one H100.", "PBEsol search for the perfect crystal's volume, in the DFT code (4 atoms): 4 s on 8 vCPUs (AMD EPYC).", "PBEsol single points on r²SCAN's structures, in the DFT code, 4 runs (216 atoms): 219 to 390 s each on 16 vCPUs (AMD EPYC 9755, Intel Xeon 6975P-C, Intel Xeon Platinum 8488C)."]}